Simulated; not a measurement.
{"series": "Paramagnetic pairs with N on a site of O in rutile GeO₂, at the charge 0", "what_changes": "its partner (a small v is a vacancy)", "about": "These values are gathered from the members' own records, and the series may have further members that aren't given here. A pair of members is compared in the methods that have both. The methods disagree on it if two put it in opposite orders, each by more than any stated margin, and it's otherwise too close to tell if one is within that margin. Signs are counted likewise. A percentage is null where the mean size is within the margin. Agreement between methods doesn't show that they're right.", "quantities": [{"quantity": "the principal hyperfine coupling of ⁷³Ge, for the shell and along the axis where it's largest in HSE06, in MHz", "methods_and_checks": ["These are calculated by DFT in VASP, in HSE06, a dielectric-dependent PBE0, r²SCAN and PBEsol, all at HSE06's static structure, with no spin–orbit coupling. Even in the hybrids, a small isotropic part can be off by tens of per cent or more for that reason, as each record's tests on radicals show. Each cell has one k-point. For the same spin density a coupling goes as 1/S. Against measured couplings, HSE06's median error in size was 7% for nuclei other than transition-metal guests' own, which passed our check, and 39% for those, which missed it: d³ and d⁵ ions were too small, and the d⁷ and d⁸ ions of Co, Ni and Cu too large."], "members": [{"member": "N_O, S = 1", "HSE06": 10.2, "DD-PBE0": 10.1, "r²SCAN": 9.97, "PBEsol": 9.48}, {"member": "Si_Ge, S = 1/2", "HSE06": 21.4, "DD-PBE0": 21.3, "r²SCAN": 21.0, "PBEsol": 19.9}, {"member": "v_O, S = 1/2", "note": "never the lowest charge", "HSE06": -159.0, "DD-PBE0": -158.0, "r²SCAN": -165.0, "PBEsol": -152.0}], "agreement": {"margin": 1.0, "all methods": {"on_each_member's_sign": {"agree": 3, "disagree": 0}, "on_each_pair's_order": {"agree": 3, "disagree": 0}}, "DD-PBE0 against HSE06": {"on_each_member's_sign": {"agree": 3, "disagree": 0}, "on_each_pair's_order": {"agree": 3, "disagree": 0}, "mean_difference": 0.267, "mean_absolute_difference_as_percent_of_the_mean_size": 0.6, "mean_absolute_difference_in_changes_between_members_as_percent_of_their_mean_size": 0.6}, "r²SCAN against HSE06": {"on_each_member's_sign": {"agree": 3, "disagree": 0}, "on_each_pair's_order": {"agree": 3, "disagree": 0}, "mean_difference": -2.21, "mean_absolute_difference_as_percent_of_the_mean_size": 3.5, "mean_absolute_difference_in_changes_between_members_as_percent_of_their_mean_size": 3.2}, "PBEsol against HSE06": {"on_each_member's_sign": {"agree": 3, "disagree": 0}, "on_each_pair's_order": {"agree": 3, "disagree": 0}, "mean_difference": 1.59, "mean_absolute_difference_as_percent_of_the_mean_size": 4.8, "mean_absolute_difference_in_changes_between_members_as_percent_of_their_mean_size": 4.7}}}, {"quantity": "the principal hyperfine coupling of ¹⁷O, for the shell and along the axis where it's largest in HSE06, in MHz", "methods_and_checks": ["These are calculated by DFT in VASP, in HSE06, a dielectric-dependent PBE0, r²SCAN and PBEsol, all at HSE06's static structure, with no spin–orbit coupling. Even in the hybrids, a small isotropic part can be off by tens of per cent or more for that reason, as each record's tests on radicals show. Each cell has one k-point. For the same spin density a coupling goes as 1/S. Against measured couplings, HSE06's median error in size was 7% for nuclei other than transition-metal guests' own, which passed our check, and 39% for those, which missed it: d³ and d⁵ ions were too small, and the d⁷ and d⁸ ions of Co, Ni and Cu too large."], "members": [{"member": "N_O, S = 1", "HSE06": -9.02, "DD-PBE0": -8.99, "r²SCAN": -10.3, "PBEsol": -9.39}, {"member": "Si_Ge, S = 1/2", "HSE06": -12.1, "DD-PBE0": -12.0, "r²SCAN": -13.3, "PBEsol": -12.4}, {"member": "v_O, S = 1/2", "note": "never the lowest charge", "HSE06": -54.4, "DD-PBE0": -54.5, "r²SCAN": -55.8, "PBEsol": -51.1}], "agreement": {"margin": 1.0, "all methods": {"on_each_member's_sign": {"agree": 3, "disagree": 0}, "on_each_pair's_order": {"agree": 3, "disagree": 0}}, "DD-PBE0 against HSE06": {"on_each_member's_sign": {"agree": 3, "disagree": 0}, "on_each_pair's_order": {"agree": 3, "disagree": 0}, "mean_difference": 0.01, "mean_absolute_difference_as_percent_of_the_mean_size": 0.3, "mean_absolute_difference_in_changes_between_members_as_percent_of_their_mean_size": 0.4}, "r²SCAN against HSE06": {"on_each_member's_sign": {"agree": 3, "disagree": 0}, "on_each_pair's_order": {"agree": 3, "disagree": 0}, "mean_difference": -1.29, "mean_absolute_difference_as_percent_of_the_mean_size": 5.1, "mean_absolute_difference_in_changes_between_members_as_percent_of_their_mean_size": 0.4}, "PBEsol against HSE06": {"on_each_member's_sign": {"agree": 3, "disagree": 0}, "on_each_pair's_order": {"agree": 3, "disagree": 0}, "mean_difference": 0.877, "mean_absolute_difference_as_percent_of_the_mean_size": 5.3, "mean_absolute_difference_in_changes_between_members_as_percent_of_their_mean_size": 8.1}}}]}